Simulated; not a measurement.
{"series": "Adsorption of the compounds MCl4 on bare hexagonal La₂O₃(0001)", "what_changes": "the central atom M", "about": "These values are gathered from the members' own records, and the series may have further members that aren't given here. A pair of members is compared in the methods that have both. The methods disagree on it if two put it in opposite orders, each by more than any stated margin, and it's otherwise too close to tell if one is within that margin. Signs are counted likewise. A percentage is null where the mean size is within the margin. Agreement between methods doesn't show that they're right.", "quantities": [{"quantity": "adsorption energy, in eV", "methods_and_checks": ["Plane-wave PAW DFT, with one adsorbate in a periodic slab's cell. A learned potential proposed the poses, r²SCAN+rVV10 relaxed the best, and the other functionals took its lowest structure, which they relaxed again on metals and left as it was elsewhere, so another form may be lower in them. Each value is for the lowest structure found in which the adsorbate stays whole, counted from the clean slab and the free adsorbate, and is negative for binding. A member that reacted in every start, or in effect in its lowest structure, is missing. Reactions weren't searched for and no barrier was calculated, so a member with no remark on a lower product may be only metastable too. Members can also differ in their cell, as each one's coverage shows, and unlike surfaces in their slab's thickness and in how fully they're ended."], "members": [{"member": "SiCl4", "note": "0.8 per nm²; Si bonded to the surface's O at 1.68 Å; the search also met a lower product of a reaction, at -2.82 eV in r²SCAN+rVV10; its class is unchecked against measurements", "r²SCAN+rVV10": -1.75, "rev-vdW-DF2": -1.45, "RPBE-D3": -1.15, "HSE06-D3": -2.22, "ωB97M-V": -1.76}, {"member": "TiCl4", "note": "0.8 per nm²; Ti bonded to the surface's O at 1.73 Å; its class is unchecked against measurements", "r²SCAN+rVV10": -2.82, "rev-vdW-DF2": -2.34, "RPBE-D3": -2.09, "HSE06-D3": -3.36, "ωB97M-V": -2.93}, {"member": "ZrCl4", "note": "0.8 per nm²; Zr bonded to the surface's O at 1.89 Å; its class is unchecked against measurements", "r²SCAN+rVV10": -2.88, "rev-vdW-DF2": -2.43, "RPBE-D3": -2.19, "HSE06-D3": -3.39, "ωB97M-V": -2.99}, {"member": "HfCl4", "note": "0.8 per nm²; Hf bonded to the surface's O at 1.89 Å; its class is unchecked against measurements", "r²SCAN+rVV10": -2.9, "rev-vdW-DF2": -2.43, "RPBE-D3": -2.16, "HSE06-D3": -3.36, "ωB97M-V": -2.97}], "agreement": {"margin": 0.05, "all methods": {"on_each_member's_sign": {"agree": 4, "disagree": 0}, "on_each_pair's_order": {"agree": 3, "disagree": 0, "too_close_to_tell": 3}}, "rev-vdW-DF2 against r²SCAN+rVV10": {"on_each_member's_sign": {"agree": 4, "disagree": 0}, "on_each_pair's_order": {"agree": 5, "disagree": 0, "too_close_to_tell": 1}, "mean_difference": 0.425, "mean_absolute_difference_as_percent_of_the_mean_size": 16.4, "mean_absolute_difference_in_changes_between_members_as_percent_of_their_mean_size": 16.0}, "RPBE-D3 against r²SCAN+rVV10": {"on_each_member's_sign": {"agree": 4, "disagree": 0}, "on_each_pair's_order": {"agree": 5, "disagree": 0, "too_close_to_tell": 1}, "mean_difference": 0.69, "mean_absolute_difference_as_percent_of_the_mean_size": 26.7, "mean_absolute_difference_in_changes_between_members_as_percent_of_their_mean_size": 13.1}, "HSE06-D3 against r²SCAN+rVV10": {"on_each_member's_sign": {"agree": 4, "disagree": 0}, "on_each_pair's_order": {"agree": 3, "disagree": 0, "too_close_to_tell": 3}, "mean_difference": -0.495, "mean_absolute_difference_as_percent_of_the_mean_size": 19.1, "mean_absolute_difference_in_changes_between_members_as_percent_of_their_mean_size": 8.0}, "ωB97M-V against r²SCAN+rVV10": {"on_each_member's_sign": {"agree": 4, "disagree": 0}, "on_each_pair's_order": {"agree": 4, "disagree": 0, "too_close_to_tell": 2}, "mean_difference": -0.075, "mean_absolute_difference_as_percent_of_the_mean_size": 2.9, "mean_absolute_difference_in_changes_between_members_as_percent_of_their_mean_size": 9.7}}}]}